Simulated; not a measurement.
{"material": "P-43m Cu₃NbSe₄(100) on Pnnm RuP₂(101)", "family": "junctions of semiconductors and insulators", "design": {"substrate": "RuP2", "film": "Cu3NbSe4", "fit": 1}, "method": "One abrupt interface between two stoichiometric slabs in vacuum, at 0 K, with the film strained to the substrate. Indices are on the axes of each space group's standard setting. Each crystal was relaxed beforehand in r²SCAN+rVV10 in VASP. The learned potential PET-MAD ranked its faces and endings, and with D3 chose the arrangement, and but for magnetic metals and some other magnets set the film's thinning and inner displacements and each slab's far face, which DFT holds as they are. r²SCAN+rVV10 in our DFT code (PAW, 480 eV, dipole correction) relaxed up to 6 Å on each side of the interface, and the same atoms of each slab alone, for up to three pairs of endings. The values are those of the pair with the highest work of separation less the cost of its two cuts, which is the potential's less what the bare slabs gain in DFT. That pair's bare film is then compared, by its shape, with a table, made once beforehand, of the substrates that this library's calculations relaxed for the same cut of its face. Here the most like of them lies clearly above the lowest in a cell that tiles this one, of those with no more paired anions. So the film is also started from that lowest slab, strained to fit, and relaxed and run in the same way as the search's. It ends 0.19 J/m² lower, so the work of separation, the film's bare levels and the dipole are that film's. The field that carries the film's band edges to the interface in the joined cell is still fitted with the search's own film. Band edges are those of the unstrained bulk crystals in HSE06, plus any spin–orbit shift, lined up by the atoms' potentials in each slab's middle, and followed to the interface along any field there. The spin–orbit shifts of RuP₂ and Cu₃NbSe₄ are from r²SCAN in VASP.", "check_against_measurements": {"summary": "The valence offsets were compared with published measurements on 103 pairs, whatever face was measured, and the conduction offsets on 40, many of them derived from measured gaps. They were 0.91 and 0.93 eV off (root mean square). Half of the valence offsets were within 0.38 eV, but 19 missed by over 1 eV, and the worst by 3.9 eV. Sorted afterwards, those with a face that is said to be made neutral by a partly filled plane, or with a warning of a field, did no better than predicting no change, and those with a gap of over 6 eV were about 1.2 eV off. The work and the dipole are unchecked. About a fifth of the library was added after this comparison: most of its magnets, ordered alloys and semimetals, every crystal of over 24 atoms, and those with Pr, Nd or a noble gas.", "properties": {"valence offset": {"bar": "missed, with a mean error in a change of 0.92 eV, against a bar of 0.35 and 1.76 for predicting no change", "least_change_taken_as_resolved": "0.95 eV"}, "conduction offset": {"bar": "missed, with a mean error in a change of 0.70 eV, against a bar of 0.35 and 1.42 for predicting no change", "least_change_taken_as_resolved": "0.95 eV"}}}, "warnings": ["Nothing tests how far the two crystals would react in time, or whether this interface could be grown. Other faces, endings or oxygen contents can give very different values."], "caution": "Some of these results are doubtful; see the notes after them.", "substrate": {"formula": "RuP2", "space_group": "Pnnm", "lattice_lengths_A": [5.105, 5.891, 2.889], "face": "(101)", "cells_in_the_ending": 1, "outer_planes_before_relaxing": "P₂, Ru₂ at 0.4 Å, P₂ at 0.8 Å, P₂ at 2.5 Å", "on_the_relaxed_bare_face": "each element's outermost atom lies at a depth of 0.0 Å for P and 0.4 Å for Ru", "hse06_gap_eV": 1.04, "r2scan_rvv10_gap_without_spin_orbit_coupling_eV": 0.61, "spin_orbit_coupling_included": true, "bare_ionisation_energy_eV": 5.53, "bare_electron_affinity_eV": 4.49}, "film": {"formula": "Cu3NbSe4", "space_group": "P-43m", "lattice_lengths_A": [5.622, 5.622, 5.622], "face": "(100)", "cells_in_the_ending": 2, "outer_planes_before_relaxing": "Cu, Se₄ at 1.4 Å, Cu₄Nb₂ at 2.8 Å", "on_the_relaxed_bare_face": "each element's outermost atom lies at a depth of 0.0 Å for Se, 1.3 Å for Cu and 1.3 Å for Nb", "note": "The lattice lengths are the unstrained crystal's, and the bare levels the strained film's.", "hse06_gap_eV": 2.15, "r2scan_rvv10_gap_without_spin_orbit_coupling_eV": 1.51, "spin_orbit_coupling_included": true, "bare_ionisation_energy_eV": 6.09, "bare_electron_affinity_eV": 3.94}, "fit": "2 cells of Cu₃NbSe₄(100) on 2 of RuP₂(101), with [011] along [11-1], in 69.1 Å² and 172 atoms; the film is strained by +4.8% and +4.3% in the plane and −1.8% along its normal", "values": {"valence_offset_eV": -0.42, "conduction_offset_eV": 0.68, "work_of_separation_J_per_m2": 0.89, "shortest_distance_across_A": 2.33, "interface_dipole_eV": 0.14, "alignment": "straddling (type I), with the lower conduction edge in RuP₂ and the higher valence edge in RuP₂"}, "standard_errors": {}, "definitions": {"valence_offset_eV": "The film's valence edge less the substrate's.", "conduction_offset_eV": "The film's conduction edge less the substrate's.", "work_of_separation_J_per_m2": "The energy to part the interface into two relaxed slabs, with the film still strained.", "shortest_distance_across_A": "The shortest distance between an atom of the substrate and one of the film.", "interface_dipole_eV": "How far joining raises the film's levels against the substrate's, from where a common vacuum level puts them."}, "search": ["the learned potential PET-MAD, with D3's dispersion, relaxed 32 placings, and has a work of separation of 1.22 J/m² for this one, against its own bare slabs", "RuP₂ ends, before relaxing and in one cell of its face, in P₂, Ru₂ at 0.4 Å, P₂ at 0.8 Å, P₂ at 2.5 Å", "Cu₃NbSe₄(100) is made neutral by a partly filled outer plane, and ends, before relaxing and in 2 cells of its face, in Cu, Se₄ at 1.4 Å, Cu₄Nb₂ at 2.8 Å"], "other_endings": [], "bonding": "shortest distance across 2.33 Å (Cu–P, the film's atom first); contacts within 1.17 times their covalent radii and 0.7 Å of both atoms' shortest: Cu–P 2.9 per nm² at 2.33–2.36 Å, Cu–Ru 2.9 per nm² at 2.63–2.76 Å, Se–Ru 5.8 per nm² at 2.69–2.99 Å", "structure": {"cell_A": [[5.865, 5.891, 0.0], [-5.865, 5.891, 0.0], [0.0, 0.0, 57.6]], "symbols": "P P Ru Ru P P P P Ru Ru P P P P Ru Ru P P P P Ru Ru P P P P Ru Ru P P P P Ru Ru P P P P Ru Ru P P P P Ru Ru P P P P Ru Ru P P P P Ru Ru P P P P Ru Ru P P P P Ru Ru P P P P Ru Ru P P P P Ru Ru P P P P Ru Ru P P P P Ru Ru P P P P Ru Ru P P P P Ru Ru P P Cu Se Se Se Se Cu Cu Nb Cu Cu Nb Se Se Se Se Cu Cu Se Se Se Se Cu Cu Nb Cu Cu Nb Se Se Se Se Cu Cu Se Se Se Se Cu Cu Nb Cu Cu Nb Se Se Se Se Cu Cu Se Se Se Se Cu Cu Nb Cu Cu Nb Se Se Se Se Cu", "substrate_atoms": 108, "positions_from_the_learned_potential_A": [[-1.04, 9.61, 7.12], [1.89, 5.12, 7.12], [-0.27, 5.83, 7.53], [2.66, 3.01, 7.53], [0.47, 2.19, 7.64], [-2.46, 6.65, 7.63], [3.39, 3.68, 9.53], [0.46, 5.16, 9.53], [-1.76, 5.9, 9.95], [1.17, 2.94, 9.95], [-1.02, 8.09, 10.33], [-3.95, 6.64, 10.33], [1.95, 3.69, 12.03], [4.88, 5.15, 12.03], [-3.19, 5.89, 12.43], [-0.26, 8.84, 12.43], [-2.47, 8.09, 12.84], [0.46, 0.74, 12.84], [0.53, 3.69, 14.54], [3.46, 5.15, 14.54], [-4.62, 5.89, 14.95], [-1.68, 8.84, 14.95], [1.97, 2.2, 15.36], [-0.96, 6.64, 15.36], [-0.89, 9.58, 17.05], [2.04, 5.15, 17.05], [-0.17, 5.89, 17.46], [2.76, 2.95, 17.46], [0.55, 2.2, 17.87], [-2.39, 6.64, 17.87], [3.55, 3.69, 19.57], [0.62, 5.15, 19.57], [-1.6, 5.89, 19.98], [1.34, 2.95, 19.98], [-0.88, 8.09, 20.38], [-3.81, 6.64, 20.38], [2.13, 3.69, 22.08], [5.06, 5.15, 22.08], [-3.02, 5.89, 22.49], [-0.09, 8.84, 22.49], [-2.3, 8.09, 22.9], [0.63, 0.74, 22.9], [0.68, 3.71, 24.57], [3.6, 5.13, 24.59], [-4.47, 5.88, 24.98], [-1.53, 8.85, 25.0], [2.09, 2.24, 25.45], [-0.81, 6.61, 25.42], [-0.67, 9.59, 27.19], [2.26, 5.16, 27.18], [-5.79, 5.93, 27.46], [-2.84, 8.83, 27.49], [0.86, 2.19, 27.6], [-2.13, 6.66, 27.7], [-1.04, 3.72, 7.12], [-3.98, 5.12, 7.12], [5.6, 5.83, 7.53], [2.66, 8.9, 7.53], [0.47, 8.08, 7.64], [3.4, 6.65, 7.63], [-2.48, 3.68, 9.53], [0.46, 11.05, 9.53], [4.11, 5.9, 9.95], [1.17, 8.83, 9.95], [-1.02, 2.2, 10.33], [1.91, 6.64, 10.33], [1.95, 9.58, 12.03], [-0.98, 5.15, 12.03], [2.67, 5.89, 12.43], [-0.26, 2.95, 12.43], [3.39, 8.09, 12.84], [0.46, 6.64, 12.84], [0.53, 9.58, 14.54], [-2.4, 5.15, 14.54], [1.25, 5.89, 14.95], [-1.68, 2.95, 14.95], [1.97, 8.09, 15.36], [4.9, 6.64, 15.36], [-0.89, 3.69, 17.05], [-3.83, 5.15, 17.05], [5.69, 5.89, 17.46], [2.76, 8.84, 17.46], [0.55, 8.09, 17.87], [3.48, 6.64, 17.87], [-2.32, 3.69, 19.57], [0.62, 11.04, 19.57], [4.27, 5.89, 19.98], [1.34, 8.84, 19.98], [-0.88, 2.2, 20.38], [2.06, 6.64, 20.38], [2.13, 9.58, 22.08], [-0.81, 5.15, 22.08], [2.85, 5.89, 22.49], [-0.09, 2.95, 22.49], [3.57, 8.09, 22.9], [0.63, 6.64, 22.9], [0.67, 9.6, 24.58], [-2.26, 5.14, 24.58], [1.41, 5.88, 24.97], [-1.53, 2.96, 24.98], [2.11, 8.12, 25.41], [5.03, 6.6, 25.43], [-0.64, 3.68, 27.09], [-3.63, 5.15, 27.14], [0.08, 5.93, 27.43], [-2.86, 2.91, 27.43], [0.84, 8.08, 27.64], [3.77, 6.65, 27.64], [-1.17, 10.36, 50.48], [0.29, 8.91, 49.34], [3.26, 5.92, 49.33], [0.31, 2.99, 49.32], [-2.63, 5.94, 49.33], [-1.22, 7.39, 47.97], [-4.07, 4.53, 47.96], [-1.16, 10.36, 47.93], [-1.1, 1.54, 47.96], [1.75, 4.41, 47.96], [-1.16, 4.46, 48.08], [-5.6, 5.9, 46.58], [-2.59, 8.92, 46.59], [0.25, 5.89, 46.65], [-2.58, 3.04, 46.65], [-1.17, 10.36, 45.23], [-1.17, 4.47, 45.23], [0.27, 8.92, 43.84], [3.26, 5.9, 43.84], [0.27, 3.03, 43.84], [-2.61, 5.9, 43.84], [-1.17, 7.41, 42.48], [-4.1, 4.47, 42.46], [-1.16, 10.36, 42.47], [-1.17, 1.52, 42.48], [1.77, 4.47, 42.46], [-1.16, 4.47, 42.47], [-5.6, 5.91, 41.1], [-2.59, 8.92, 41.1], [0.26, 5.91, 41.1], [-2.59, 3.03, 41.1], [-1.17, 10.36, 39.71], [-1.17, 4.47, 39.71], [0.27, 8.92, 38.32], [3.26, 5.9, 38.32], [0.27, 3.03, 38.32], [-2.61, 5.9, 38.32], [-1.17, 7.41, 36.96], [-4.1, 4.47, 36.94], [-1.16, 10.36, 36.95], [-1.17, 1.52, 36.96], [1.77, 4.47, 36.94], [-1.16, 4.47, 36.95], [-5.6, 5.91, 35.58], [-2.59, 8.92, 35.58], [0.26, 5.91, 35.58], [-2.59, 3.03, 35.58], [-1.17, 10.37, 34.17], [-1.16, 4.46, 34.22], [0.22, 8.94, 32.78], [3.29, 5.9, 32.77], [0.27, 3.01, 32.86], [-2.59, 5.92, 32.86], [-1.19, 7.41, 31.44], [-4.11, 4.51, 31.52], [-1.17, 10.36, 31.35], [-1.11, 1.51, 31.46], [1.77, 4.43, 31.51], [-1.16, 4.46, 31.51], [-5.51, 5.95, 30.1], [-2.69, 8.87, 30.11], [0.32, 5.9, 30.15], [-2.69, 3.0, 30.19], [-1.69, 4.78, 28.94]], "relaxed_positions_A": [[-1.04, 9.61, 7.12], [1.89, 5.12, 7.12], [-0.27, 5.83, 7.53], [2.66, 3.01, 7.53], [0.47, 2.19, 7.64], [-2.46, 6.65, 7.63], [3.39, 3.68, 9.53], [0.46, 5.16, 9.53], [-1.76, 5.9, 9.95], [1.17, 2.94, 9.95], [-1.02, 8.09, 10.33], [-3.95, 6.64, 10.33], [1.95, 3.69, 12.03], [4.88, 5.15, 12.03], [-3.19, 5.89, 12.43], [-0.26, 8.84, 12.43], [-2.47, 8.09, 12.84], [0.46, 0.74, 12.84], [0.53, 3.69, 14.54], [3.46, 5.15, 14.54], [-4.62, 5.89, 14.95], [-1.68, 8.84, 14.95], [1.97, 2.2, 15.36], [-0.96, 6.64, 15.36], [-0.89, 9.58, 17.05], [2.04, 5.15, 17.05], [-0.17, 5.89, 17.46], [2.76, 2.95, 17.46], [0.55, 2.2, 17.87], [-2.39, 6.64, 17.87], [3.55, 3.69, 19.57], [0.62, 5.15, 19.57], [-1.6, 5.89, 19.98], [1.34, 2.95, 19.98], [-0.88, 8.09, 20.38], [-3.81, 6.64, 20.38], [2.13, 3.69, 22.08], [5.06, 5.15, 22.08], [-3.02, 5.89, 22.49], [-0.09, 8.84, 22.49], [-2.3, 8.09, 22.9], [0.63, 0.74, 22.9], [0.69, 3.71, 24.58], [3.61, 5.13, 24.6], [-4.47, 5.89, 24.99], [-1.53, 8.84, 25.03], [2.13, 2.21, 25.43], [-0.81, 6.63, 25.44], [-0.74, 9.58, 27.23], [2.16, 5.11, 27.21], [-5.89, 5.95, 27.52], [-2.95, 8.81, 27.55], [0.76, 2.19, 27.67], [-2.25, 6.56, 27.92], [-1.04, 3.72, 7.12], [-3.98, 5.12, 7.12], [5.6, 5.83, 7.53], [2.66, 8.9, 7.53], [0.47, 8.08, 7.64], [3.4, 6.65, 7.63], [-2.48, 3.68, 9.53], [0.46, 11.05, 9.53], [4.11, 5.9, 9.95], [1.17, 8.83, 9.95], [-1.02, 2.2, 10.33], [1.91, 6.64, 10.33], [1.95, 9.58, 12.03], [-0.98, 5.15, 12.03], [2.67, 5.89, 12.43], [-0.26, 2.95, 12.43], [3.39, 8.09, 12.84], [0.46, 6.64, 12.84], [0.53, 9.58, 14.54], [-2.4, 5.15, 14.54], [1.25, 5.89, 14.95], [-1.68, 2.95, 14.95], [1.97, 8.09, 15.36], [4.9, 6.64, 15.36], [-0.89, 3.69, 17.05], [-3.83, 5.15, 17.05], [5.69, 5.89, 17.46], [2.76, 8.84, 17.46], [0.55, 8.09, 17.87], [3.48, 6.64, 17.87], [-2.32, 3.69, 19.57], [0.62, 11.04, 19.57], [4.27, 5.89, 19.98], [1.34, 8.84, 19.98], [-0.88, 2.2, 20.38], [2.06, 6.64, 20.38], [2.13, 9.58, 22.08], [-0.81, 5.15, 22.08], [2.85, 5.89, 22.49], [-0.09, 2.95, 22.49], [3.57, 8.09, 22.9], [0.63, 6.64, 22.9], [0.68, 9.59, 24.59], [-2.25, 5.14, 24.59], [1.42, 5.88, 24.99], [-1.52, 2.95, 24.97], [2.14, 8.1, 25.38], [5.06, 6.63, 25.39], [-0.73, 3.69, 27.1], [-3.69, 5.15, 27.15], [-0.01, 5.93, 27.43], [-2.99, 2.87, 27.44], [0.73, 8.09, 27.86], [3.66, 6.66, 27.67], [-1.11, 10.3, 50.63], [0.34, 8.85, 49.49], [3.31, 5.87, 49.48], [0.37, 2.93, 49.47], [-2.57, 5.88, 49.48], [-1.16, 7.34, 48.12], [-4.01, 4.47, 48.11], [-1.1, 10.3, 48.08], [-1.05, 1.49, 48.12], [1.81, 4.36, 48.11], [-1.1, 4.41, 48.23], [-5.54, 5.85, 46.73], [-2.53, 8.87, 46.74], [0.31, 5.83, 46.8], [-2.52, 2.99, 46.8], [-1.11, 10.31, 45.38], [-1.11, 4.41, 45.38], [0.33, 8.87, 43.99], [3.32, 5.85, 43.99], [0.33, 2.98, 43.99], [-2.55, 5.85, 43.99], [-1.11, 7.36, 42.63], [-4.04, 4.42, 42.61], [-1.11, 10.31, 42.62], [-1.11, 1.47, 42.63], [1.83, 4.42, 42.61], [-1.11, 4.41, 42.62], [-5.54, 5.86, 41.25], [-2.54, 8.86, 41.25], [0.32, 5.86, 41.25], [-2.54, 2.97, 41.25], [-1.11, 10.31, 39.86], [-1.11, 4.41, 39.86], [0.33, 8.87, 38.47], [3.32, 5.85, 38.47], [0.33, 2.98, 38.47], [-2.55, 5.85, 38.47], [-1.11, 7.36, 37.11], [-4.04, 4.42, 37.09], [-1.11, 10.31, 37.1], [-1.11, 1.47, 37.11], [1.83, 4.42, 37.09], [-1.11, 4.41, 37.1], [-5.54, 5.86, 35.73], [-2.54, 8.86, 35.73], [0.32, 5.86, 35.73], [-2.54, 2.97, 35.73], [-1.11, 10.3, 34.29], [-1.1, 4.41, 34.39], [0.28, 8.87, 32.89], [3.37, 5.85, 32.9], [0.37, 2.94, 33.04], [-2.53, 5.87, 33.01], [-1.15, 7.35, 31.54], [-4.04, 4.45, 31.64], [-1.11, 10.31, 31.46], [-0.99, 1.44, 31.6], [1.84, 4.38, 31.62], [-1.08, 4.39, 31.7], [-5.44, 5.88, 30.2], [-2.64, 8.83, 30.22], [0.35, 5.8, 30.3], [-2.58, 2.93, 30.4], [-1.62, 4.64, 29.07]], "largest_force_eV_per_A": 0.033}, "notes_on_the_results": {"warnings": ["The slab of RuP₂ carries a field, by which its levels are put 0.21 eV lower at the interface than in its middle. The values are less sure for that.", "Alone, the slab of RuP₂ has states deep in its gap, as a face that isn't fully reconstructed does. Its bare levels, the dipole and the work may therefore be far from a real surface's, and so may the line-up where the crystals hardly bond.", "In the slab of Cu₃NbSe₄, the elements' potentials have shifted from the bulk's by amounts that differ by 0.37 eV, and their mean places its edges.", "Cu₃NbSe₄'s bare levels, and so the dipole, are those of its partly filled plane, and may be far from a real surface's. So may the line-up, where the crystals hardly bond.", "The joined cell has next to no gap in r²SCAN, so the offsets depend on how the states there are filled.", "Alone, the slab of Cu₃NbSe₄ has rearranged, moving an atom of Cu by 4.0 Å. Its bare levels are that slab's, and the work is measured against it.", "The joined cell is the search's own, and wasn't started again from the lower bare film, so it may not be the lowest. A lower one would have a higher work, and could have another line-up and dipole.", "The comparison with measurements had each search's own bare slabs and joined cell, so it doesn't test a work that is found this way."]}, "run_times": ["structure search with the learned potential PET-MAD and D3 (172 atoms): 439 s on 16 vCPUs (AMD EPYC).", "r²SCAN+rVV10 potentials and edges of a bulk crystal in our DFT code, 2 runs (6 to 8 atoms): 6 s each on 16 vCPUs (AMD EPYC).", "HSE06 band edges of a bulk crystal in our DFT code, 2 runs (6 to 8 atoms): 5 to 23 s each on 16 vCPUs (AMD EPYC).", "r²SCAN+rVV10 relaxation of a slab in our DFT code, 3 runs (64 to 172 atoms): 121 to 1,814 s each on 16 vCPUs (Intel Xeon).", "r²SCAN+rVV10 single point of a slab in our DFT code (172 atoms): 432 s on 60 vCPUs (Intel Xeon).", "r²SCAN+rVV10 single point of a slab in our DFT code, 2 runs (64 to 108 atoms): 91 to 231 s each on 16 vCPUs (Intel Xeon).", "r²SCAN+rVV10 relaxation of the film that starts from the table's slab in our DFT code (64 atoms): 83 s on 16 vCPUs (Intel Xeon).", "r²SCAN+rVV10 single point of the film that starts from the table's slab in our DFT code (64 atoms): 292 s on 16 vCPUs (Intel Xeon).", "HSE06 band edges of RuP₂, at listed points and over the zone, in our DFT code (6 atoms): 15 s on 16 vCPUs (Intel Xeon).", "HSE06 band edges of Cu₃NbSe₄, at listed points and over the zone, in our DFT code (8 atoms): 19 s on 16 vCPUs (AMD EPYC)."]}